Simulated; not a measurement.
{"material": "I4/mmm SrO₂(001) on Fm-3m GeTe(110)", "family": "junctions of semiconductors and insulators", "design": {"substrate": "GeTe Fm-3m", "film": "SrO2", "fit": 1}, "method": "One abrupt interface between two stoichiometric slabs in vacuum, at 0 K, with the film strained to the substrate. Indices are on the axes of each space group's standard setting. Each crystal was relaxed beforehand in r²SCAN+rVV10 in VASP. The learned potential PET-MAD ranked its faces and endings, and with D3 chose the arrangement, and but for magnetic metals and some other magnets set the film's thinning and inner displacements and each slab's far face, which DFT holds as they are. r²SCAN+rVV10 in our DFT code (PAW, 480 eV, dipole correction) relaxed up to 6 Å on each side of the interface, and the same atoms of each slab alone, for up to three pairs of endings. The values are those of the pair with the highest work of separation less the cost of its two cuts, which is the potential's less what the bare slabs gain in DFT. Band edges are those of the unstrained bulk crystals in HSE06, plus any spin–orbit shift from r²SCAN in VASP, lined up by the atoms' potentials in each slab's middle, and followed to the interface along any field there.", "check_against_measurements": {"summary": "The valence offsets were compared with published measurements on 103 pairs, whatever face was measured, and the conduction offsets on 40, many of them derived from measured gaps. They were 0.91 and 0.93 eV off (root mean square). Half of the valence offsets were within 0.38 eV, but 19 missed by over 1 eV, and the worst by 3.9 eV. Sorted afterwards, those with a face that is said to be made neutral by a partly filled plane, or with a warning of a field, did no better than predicting no change, and those with a gap of over 6 eV were about 1.2 eV off. The work and the dipole are unchecked. About a fifth of the library was added after this comparison: most of its magnets, ordered alloys and semimetals, every crystal of over 24 atoms, and those with Pr, Nd or a noble gas.", "properties": {"valence offset": {"bar": "missed, with a mean error in a change of 0.92 eV, against a bar of 0.35 and 1.76 for predicting no change", "least_change_taken_as_resolved": "0.95 eV"}, "conduction offset": {"bar": "missed, with a mean error in a change of 0.70 eV, against a bar of 0.35 and 1.42 for predicting no change", "least_change_taken_as_resolved": "0.95 eV"}}}, "known_limit": "Our DFT code often warns that a k-mesh, which is shifted off Γ, lacks the crystal's symmetry. For 107 bulk crystals with that warning, the HSE06 gaps were within 0.1 eV of VASP's. Its effect on the slabs is untested.", "warnings": ["Spin–orbit coupling may close or invert GeTe's gap, which these edges don't allow for, so they may be out by a few tenths of an eV.", "Nothing tests how far the two crystals would react in time, or whether this interface could be grown. Other faces, endings or oxygen contents can give very different values."], "substrate": {"formula": "GeTe", "space_group": "Fm-3m", "lattice_lengths_A": [5.945, 5.945, 5.945], "face": "(110)", "cells_in_the_ending": 1, "outer_planes_before_relaxing": "GeTe, GeTe at 2.1 Å", "on_the_relaxed_bare_face": "each element's outermost atom lies at a depth of 0.0 Å for Te and 0.3 Å for Ge", "hse06_gap_eV": 0.28, "r2scan_rvv10_gap_without_spin_orbit_coupling_eV": 0.12, "spin_orbit_coupling_included": true, "bare_ionisation_energy_eV": 4.54, "bare_electron_affinity_eV": 4.26}, "film": {"formula": "SrO2", "space_group": "I4/mmm", "lattice_lengths_A": [3.532, 3.532, 6.64], "face": "(001)", "cells_in_the_ending": 1, "outer_planes_before_relaxing": "O, Sr at 0.7 Å, O at 1.5 Å", "on_the_relaxed_bare_face": "each element's outermost atom lies at a depth of 0.0 Å for O and 0.8 Å for Sr", "note": "The lattice lengths are the unstrained crystal's, and the bare levels the strained film's.", "hse06_gap_eV": 4.7, "r2scan_rvv10_gap_without_spin_orbit_coupling_eV": 3.46, "spin_orbit_coupling_included": true, "bare_ionisation_energy_eV": 6.0, "bare_electron_affinity_eV": 1.29}, "fit": "6 cells of SrO₂(001) on 3 of GeTe(110), with [100] along [1-1-2], in 75.0 Å² and 174 atoms; the film is strained by +3.1% and −2.8% in the plane and +0.1% along its normal", "values": {"valence_offset_eV": -1.82, "conduction_offset_eV": 2.61, "work_of_separation_J_per_m2": 0.35, "shortest_distance_across_A": 2.89, "interface_dipole_eV": -0.36, "alignment": "straddling (type I), with the lower conduction edge in GeTe and the higher valence edge in GeTe"}, "standard_errors": {}, "definitions": {"valence_offset_eV": "The film's valence edge less the substrate's.", "conduction_offset_eV": "The film's conduction edge less the substrate's.", "work_of_separation_J_per_m2": "The energy to part the interface into two relaxed slabs, with the film still strained.", "shortest_distance_across_A": "The shortest distance between an atom of the substrate and one of the film.", "interface_dipole_eV": "How far joining raises the film's levels against the substrate's, from where a common vacuum level puts them."}, "search": ["the learned potential PET-MAD, with D3's dispersion, relaxed 32 placings, and has a work of separation of 0.37 J/m² for this one", "GeTe ends, before relaxing and in one cell of its face, in GeTe, GeTe at 2.1 Å", "SrO₂ ends, before relaxing and in one cell of its face, in O, Sr at 0.7 Å, O at 1.5 Å"], "other_endings": [], "bonding": "shortest distance across 2.89 Å (O–Ge, the film's atom first); contacts within 1.17 times their covalent radii and 0.7 Å of both atoms' shortest: Sr–Te 2.7 per nm² at 3.56–3.62 Å", "structure": {"cell_A": [[4.204, 5.945, 0.0], [-8.407, 5.945, 0.0], [0.0, 0.0, 56.0]], "symbols": "Ge Te Ge Te Ge Te Ge Te Ge Te Ge Te Ge Te Ge Te Ge Te Ge Te Ge Te Ge Te Ge Te Ge Te Ge Te Ge Te Ge Te Ge Te Ge Te Ge Te Ge Te Ge Te Ge Te Ge Te Ge Te Ge Te Ge Te Ge Te Ge Te Ge Te Ge Te Ge Te Ge Te O Sr O O Sr O O Sr O O Sr O O Sr O O Sr O O Sr O O Sr O O Sr O O Sr O O Sr O O Sr O O Sr O O Sr O O Sr O O Sr O O Sr O O Sr O O Sr O O Sr O O Sr O O Sr O O Sr O O Sr O O Sr O O Sr O O Sr O O Sr O O Sr O O Sr O O Sr O O Sr O O Sr O O Sr O O Sr O O Sr O", "substrate_atoms": 66, "positions_from_the_learned_potential_A": [[-4.2, 6.12, 7.31], [-4.2, 8.83, 7.02], [-2.1, 8.98, 8.9], [-2.1, 5.88, 9.14], [-4.2, 6.14, 11.43], [-4.2, 8.86, 11.35], [-2.1, 8.92, 13.38], [-2.1, 5.94, 13.38], [-4.2, 5.94, 15.48], [-4.2, 8.92, 15.48], [-2.1, 8.92, 17.58], [-2.1, 5.94, 17.58], [-4.2, 5.94, 19.69], [-4.2, 8.92, 19.69], [-2.1, 8.92, 21.79], [-2.1, 5.94, 21.79], [-4.21, 5.76, 23.75], [-4.2, 8.98, 23.83], [-2.09, 8.87, 26.2], [-2.11, 6.03, 26.05], [-4.22, 5.79, 27.88], [-4.2, 9.01, 28.08], [0.0, 0.17, 7.31], [0.0, 2.89, 7.02], [2.11, 3.04, 8.9], [-6.3, 5.88, 9.14], [0.0, 0.19, 11.43], [-0.0, 2.92, 11.35], [-6.31, 8.92, 13.38], [-6.31, 5.94, 13.38], [0.0, 0.0, 15.48], [0.0, 2.97, 15.48], [2.1, 2.97, 17.58], [-6.31, 5.94, 17.58], [0.0, 0.0, 19.69], [0.0, 2.97, 19.69], [2.1, 2.97, 21.79], [-6.31, 5.94, 21.79], [-4.2, 11.7, 23.76], [0.0, 3.03, 23.82], [-6.32, 8.85, 26.2], [-6.32, 6.02, 26.01], [-4.2, 11.72, 27.9], [-0.03, 3.06, 28.06], [0.0, 6.12, 7.31], [0.0, 8.83, 7.02], [-2.1, 3.04, 8.9], [2.1, 5.88, 9.14], [0.0, 6.14, 11.43], [-0.0, 8.86, 11.35], [-2.1, 2.97, 13.38], [2.1, 5.94, 13.38], [0.0, 5.94, 15.48], [-0.0, 8.92, 15.48], [-2.1, 2.97, 17.58], [2.1, 5.94, 17.58], [0.0, 5.94, 19.69], [-0.0, 8.92, 19.69], [-2.1, 2.97, 21.79], [2.1, 5.94, 21.79], [0.01, 5.76, 23.75], [-4.21, 3.03, 23.82], [-2.12, 2.9, 26.18], [2.09, 6.01, 26.04], [-0.02, 5.76, 27.91], [-4.19, 3.08, 28.07], [-3.27, 4.35, 48.98], [-1.52, 9.8, 48.19], [-3.27, 4.36, 47.48], [-1.52, 9.81, 45.64], [-3.98, 9.31, 44.89], [-1.51, 9.81, 44.15], [-3.97, 9.31, 42.33], [-1.51, 9.81, 41.58], [-3.97, 9.31, 40.83], [-1.51, 9.81, 39.0], [-3.97, 9.31, 38.25], [-1.51, 9.81, 37.5], [-3.97, 9.31, 35.67], [-1.52, 9.81, 34.93], [-3.97, 9.32, 34.18], [-1.51, 9.82, 32.36], [-3.96, 9.3, 31.6], [-1.52, 9.82, 30.86], [-0.47, 2.37, 48.98], [1.28, 7.82, 48.19], [-0.46, 2.38, 47.48], [1.28, 7.83, 45.64], [-1.17, 7.33, 44.89], [1.29, 7.83, 44.15], [-1.16, 7.33, 42.33], [1.29, 7.83, 41.58], [-1.16, 7.33, 40.83], [1.29, 7.83, 39.0], [-1.16, 7.33, 38.25], [1.29, 7.83, 37.5], [-1.16, 7.33, 35.67], [1.29, 7.83, 34.93], [-1.17, 7.34, 34.18], [1.32, 7.81, 32.37], [-1.16, 7.34, 31.62], [1.27, 7.82, 30.86], [-6.07, 6.33, 48.98], [4.09, 5.84, 48.19], [-6.07, 6.34, 47.48], [4.08, 5.85, 45.64], [1.63, 5.35, 44.89], [4.09, 5.85, 44.15], [1.64, 5.35, 42.33], [4.09, 5.85, 41.58], [1.64, 5.35, 40.83], [4.09, 5.85, 39.0], [1.64, 5.35, 38.25], [4.09, 5.85, 37.5], [1.64, 5.35, 35.67], [4.09, 5.85, 34.93], [1.63, 5.35, 34.19], [4.1, 5.82, 32.33], [1.64, 5.34, 31.66], [4.09, 5.87, 30.81], [-1.17, 7.32, 48.98], [-3.62, 6.83, 48.19], [-1.16, 7.33, 47.48], [-3.63, 6.84, 45.64], [-6.08, 6.34, 44.89], [-3.62, 6.84, 44.15], [-6.07, 6.34, 42.33], [-3.62, 6.84, 41.58], [-6.07, 6.34, 40.83], [-3.62, 6.84, 39.0], [-6.07, 6.34, 38.25], [-3.62, 6.84, 37.5], [-6.07, 6.34, 35.67], [-3.62, 6.84, 34.93], [-6.07, 6.34, 34.19], [-3.61, 6.83, 32.35], [-6.06, 6.35, 31.65], [-3.61, 6.81, 30.84], [1.63, 5.34, 48.98], [-0.82, 4.85, 48.19], [1.64, 5.35, 47.48], [-0.82, 4.86, 45.64], [-3.28, 4.36, 44.89], [-0.81, 4.86, 44.15], [-3.27, 4.36, 42.33], [-0.81, 4.86, 41.58], [-3.27, 4.36, 40.83], [-0.81, 4.86, 39.0], [-3.27, 4.36, 38.25], [-0.81, 4.86, 37.5], [-3.27, 4.36, 35.67], [-0.82, 4.85, 34.93], [-3.27, 4.36, 34.18], [-0.82, 4.89, 32.35], [-3.27, 4.35, 31.64], [-0.81, 4.85, 30.84], [-3.97, 9.31, 48.98], [1.99, 2.87, 48.19], [-3.97, 9.31, 47.48], [1.98, 2.88, 45.64], [-0.47, 2.38, 44.89], [1.99, 2.87, 44.15], [-0.46, 2.38, 42.33], [1.99, 2.87, 41.58], [-0.46, 2.38, 40.83], [1.99, 2.87, 39.0], [-0.46, 2.38, 38.25], [1.99, 2.87, 37.5], [-0.46, 2.38, 35.67], [1.99, 2.87, 34.93], [-0.47, 2.38, 34.18], [1.98, 2.87, 32.37], [-0.46, 2.38, 31.59], [2.0, 2.87, 30.87]], "relaxed_positions_A": [[-4.2, 6.12, 7.31], [-4.2, 8.83, 7.02], [-2.1, 8.98, 8.9], [-2.1, 5.88, 9.14], [-4.2, 6.14, 11.43], [-4.2, 8.86, 11.35], [-2.1, 8.92, 13.38], [-2.1, 5.94, 13.38], [-4.2, 5.94, 15.48], [-4.2, 8.92, 15.48], [-2.1, 8.92, 17.58], [-2.1, 5.94, 17.58], [-4.2, 5.94, 19.69], [-4.2, 8.92, 19.69], [-2.1, 8.92, 21.79], [-2.1, 5.94, 21.79], [-4.2, 5.73, 23.75], [-4.21, 8.94, 23.84], [-2.08, 8.85, 26.22], [-2.11, 6.0, 26.06], [-4.22, 5.75, 27.89], [-4.2, 8.97, 28.08], [0.0, 0.17, 7.31], [0.0, 2.89, 7.02], [2.11, 3.04, 8.9], [-6.3, 5.88, 9.14], [0.0, 0.19, 11.43], [-0.0, 2.92, 11.35], [-6.31, 8.92, 13.38], [-6.31, 5.94, 13.38], [0.0, 0.0, 15.48], [0.0, 2.97, 15.48], [2.1, 2.97, 17.58], [-6.31, 5.94, 17.58], [0.0, 0.0, 19.69], [0.0, 2.97, 19.69], [2.1, 2.97, 21.79], [-6.31, 5.94, 21.79], [-4.2, 11.67, 23.76], [-0.0, 3.0, 23.83], [-6.31, 8.83, 26.22], [-6.32, 5.99, 26.03], [-4.21, 11.67, 27.92], [-0.02, 3.02, 28.07], [0.0, 6.12, 7.31], [0.0, 8.83, 7.02], [-2.1, 3.04, 8.9], [2.1, 5.88, 9.14], [0.0, 6.14, 11.43], [-0.0, 8.86, 11.35], [-2.1, 2.97, 13.38], [2.1, 5.94, 13.38], [0.0, 5.94, 15.48], [0.0, 8.92, 15.48], [-2.1, 2.97, 17.58], [2.1, 5.94, 17.58], [0.0, 5.94, 19.69], [0.0, 8.92, 19.69], [-2.1, 2.97, 21.79], [2.1, 5.94, 21.79], [0.01, 5.73, 23.76], [-4.21, 3.0, 23.83], [-2.11, 2.88, 26.2], [2.08, 5.98, 26.05], [-0.02, 5.72, 27.92], [-4.19, 3.04, 28.08], [-3.27, 4.35, 48.96], [-1.52, 9.8, 48.16], [-3.27, 4.36, 47.45], [-1.52, 9.81, 45.62], [-3.97, 9.31, 44.87], [-1.51, 9.81, 44.13], [-3.96, 9.31, 42.3], [-1.51, 9.81, 41.55], [-3.97, 9.31, 40.8], [-1.51, 9.81, 38.97], [-3.96, 9.31, 38.22], [-1.51, 9.81, 37.48], [-3.96, 9.31, 35.65], [-1.52, 9.81, 34.91], [-3.97, 9.32, 34.16], [-1.52, 9.81, 32.35], [-3.96, 9.3, 31.61], [-1.51, 9.82, 30.85], [-0.47, 2.37, 48.96], [1.29, 7.82, 48.16], [-0.46, 2.37, 47.45], [1.28, 7.83, 45.62], [-1.17, 7.33, 44.87], [1.29, 7.83, 44.13], [-1.16, 7.33, 42.3], [1.29, 7.83, 41.55], [-1.16, 7.33, 40.8], [1.29, 7.82, 38.97], [-1.16, 7.33, 38.22], [1.29, 7.83, 37.48], [-1.16, 7.33, 35.65], [1.29, 7.83, 34.91], [-1.17, 7.33, 34.16], [1.31, 7.81, 32.36], [-1.16, 7.34, 31.62], [1.28, 7.82, 30.86], [-6.07, 6.33, 48.96], [4.09, 5.84, 48.16], [-6.07, 6.34, 47.45], [4.08, 5.85, 45.62], [1.63, 5.35, 44.87], [4.09, 5.84, 44.13], [1.64, 5.35, 42.3], [4.09, 5.84, 41.55], [1.64, 5.35, 40.8], [4.09, 5.84, 38.97], [1.64, 5.35, 38.22], [4.09, 5.84, 37.48], [1.64, 5.35, 35.65], [4.09, 5.85, 34.91], [1.64, 5.35, 34.17], [4.1, 5.83, 32.31], [1.64, 5.34, 31.66], [4.09, 5.86, 30.8], [-1.17, 7.32, 48.96], [-3.62, 6.83, 48.16], [-1.16, 7.33, 47.45], [-3.62, 6.84, 45.62], [-6.08, 6.34, 44.87], [-3.61, 6.83, 44.13], [-6.07, 6.34, 42.3], [-3.61, 6.83, 41.55], [-6.07, 6.34, 40.8], [-3.61, 6.83, 38.97], [-6.07, 6.34, 38.22], [-3.61, 6.83, 37.48], [-6.07, 6.34, 35.65], [-3.61, 6.84, 34.9], [-6.07, 6.34, 34.17], [-3.61, 6.82, 32.33], [-6.06, 6.35, 31.65], [-3.61, 6.81, 30.83], [1.64, 5.34, 48.96], [-0.82, 4.85, 48.16], [1.64, 5.35, 47.45], [-0.82, 4.85, 45.62], [-3.27, 4.36, 44.87], [-0.81, 4.85, 44.13], [-3.26, 4.36, 42.3], [-0.81, 4.85, 41.55], [-3.26, 4.36, 40.8], [-0.81, 4.85, 38.97], [-3.26, 4.36, 38.22], [-0.81, 4.85, 37.48], [-3.26, 4.36, 35.65], [-0.81, 4.85, 34.91], [-3.27, 4.36, 34.16], [-0.82, 4.88, 32.33], [-3.27, 4.34, 31.64], [-0.81, 4.84, 30.83], [-3.97, 9.3, 48.96], [1.99, 2.87, 48.16], [-3.97, 9.31, 47.45], [1.98, 2.87, 45.62], [-0.47, 2.38, 44.87], [1.99, 2.87, 44.13], [-0.46, 2.38, 42.3], [1.99, 2.87, 41.55], [-0.46, 2.38, 40.8], [1.99, 2.87, 38.97], [-0.46, 2.38, 38.22], [1.99, 2.87, 37.48], [-0.46, 2.38, 35.65], [1.99, 2.87, 34.91], [-0.46, 2.38, 34.16], [1.99, 2.87, 32.36], [-0.46, 2.38, 31.61], [2.0, 2.87, 30.86]], "largest_force_eV_per_A": 0.048}, "run_times": ["structure search with the learned potential PET-MAD and D3 (174 atoms): 458 s on 16 vCPUs (AMD EPYC).", "r²SCAN+rVV10 potentials and edges of a bulk crystal in our DFT code, 2 runs (2 to 3 atoms): 3 to 7 s each on 16 vCPUs (AMD EPYC, Intel Xeon).", "HSE06 band edges of a bulk crystal in our DFT code, 2 runs (2 to 3 atoms): 5 to 8 s each on 16 vCPUs (AMD EPYC, Intel Xeon).", "r²SCAN+rVV10 relaxation of a slab in our DFT code, 3 runs (66 to 174 atoms): 52 to 214 s each on 16 vCPUs (AMD EPYC).", "r²SCAN+rVV10 single point of a slab in our DFT code, 3 runs (66 to 174 atoms): 40 to 208 s each on 16 vCPUs (AMD EPYC)."]}